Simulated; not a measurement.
{"series": "Interstitials at the intrinsic stacking fault on (1 1 1) in fcc Ag", "what_changes": "the guest", "about": "These values are gathered from the members' own records, and the series may have further members that aren't given here. A pair of members is compared in the methods that have both. The methods disagree on it if two put it in opposite orders, each by more than any stated margin, and it's otherwise too close to tell if one is within that margin. Signs are counted likewise. A percentage is null where the mean size is within the margin. Agreement between methods doesn't show that they're right.", "quantities": [{"quantity": "the segregation energy on the lowest site found in the fault's own layers, in eV", "methods_and_checks": ["Each energy is against a site far from the fault, and is negative where the fault binds the guest. r²SCAN relaxed a member in VASP 6.6.1, with plane waves and PAW, and any other functional is a single point on that structure, scaled to its own volume but for HSE06 and TASK. These segregation energies haven't been checked against measurements. Any checks and tests that are quoted were made in another program, our DFT code, on like cells. On six nonmagnetic solutes in metals, the two programs' segregation energies differed on average by 0.005 eV (6%) in r²SCAN, and 0.006 (9%) in PBEsol and RPBE."], "members": [{"member": "interstitial H", "r2SCAN": -0.017, "PBEsol": -0.027, "RPBE": -0.01}, {"member": "interstitial He", "r2SCAN": -0.044, "PBEsol": -0.052, "RPBE": -0.035}, {"member": "interstitial B", "r2SCAN": -0.134, "PBEsol": -0.158, "RPBE": -0.098}, {"member": "interstitial C", "r2SCAN": -0.181, "PBEsol": -0.206, "RPBE": -0.139}, {"member": "interstitial N", "r2SCAN": -0.192, "PBEsol": -0.216, "RPBE": -0.152}, {"member": "interstitial O", "r2SCAN": -0.18, "PBEsol": -0.208, "RPBE": -0.142}, {"member": "interstitial F", "r2SCAN": -0.138, "PBEsol": -0.16, "RPBE": -0.112}], "agreement": {"margin": 0.01, "all methods": {"on_each_member's_sign": {"agree": 6, "disagree": 0, "too_close_to_tell": 1}, "on_each_pair's_order": {"agree": 17, "disagree": 0, "too_close_to_tell": 4}}, "PBEsol against r2SCAN": {"on_each_member's_sign": {"agree": 7, "disagree": 0}, "on_each_pair's_order": {"agree": 17, "disagree": 0, "too_close_to_tell": 4}, "mean_difference": -0.0201, "mean_absolute_difference_as_percent_of_the_mean_size": 15.9, "mean_absolute_difference_in_changes_between_members_as_percent_of_their_mean_size": 10.9}, "RPBE against r2SCAN": {"on_each_member's_sign": {"agree": 6, "disagree": 0, "too_close_to_tell": 1}, "on_each_pair's_order": {"agree": 18, "disagree": 0, "too_close_to_tell": 3}, "mean_difference": 0.0283, "mean_absolute_difference_as_percent_of_the_mean_size": 22.3, "mean_absolute_difference_in_changes_between_members_as_percent_of_their_mean_size": 21.2}}}]}